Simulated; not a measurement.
{"property": "segregation of a dopant, solute or vacancy to a planar fault", "host": "Au", "host_structure": "fcc", "fault": "top of the slip by 1/6[1 1 -2] on (1 1 1)", "guest": "Ga on a site of Au", "series": ["Guests on sites of Au at the top of the slip by 1/6[1 1 -2] on (1 1 1) in fcc Au"], "definition": "A segregation energy is that of the cell with the guest at a site, less that with it at the reference, 10.8 Å from the fault's middle. A negative one means that the fault binds the guest. The crystal has slipped by 0.55 of the vector, where its energy is highest, so a negative one lowers the barrier to slip.", "method": "r²SCAN, with plane waves and PAW, in a fixed periodic cell of 108 sites, in which the faults lie 22 Å apart and the guest 10.1 Å from its images. The learned potential PET-MAD, which knows no charge, relaxed 15 starts, with the guest or its neighbours pushed off each site. r²SCAN relaxed every atom, from each ideal site, keeping each start's symmetry, with each atomic plane's centre held sideways. The plane waves faded out smoothly about a cutoff of 420 eV, with Gaussian smearing of 0.2 eV, and energies are taken to zero width. It was relaxed on 4×4×1 k-points, and its energy is on 6×6×2. The DFT code's search for lower electronic states ran on each final structure, on the coarser mesh, and included magnetic ones. PBEsol and RPBE repeated the main sites as single points on r²SCAN's structures, at 330 and 330 eV. The structures were scaled by 0.990 for PBEsol and 1.018 for RPBE, which brings the pure host to that functional's own volume. There is no spin–orbit coupling, and no vibration or temperature. Neighbours are listed out to 3.56 Å, or to 1.22 times the nearest one's distance if that is more.", "known_errors": "These segregation energies haven't been checked against measurements. Wider or longer cells, or denser k-meshes, moved the energies of ten substitutional solutes in nonmagnetic elemental metals by 0.005 eV (5%) on average, and at most by 0.02. Larger cells weren't tried in compounds. A search with three times the starts and no symmetry changed one of 13 cases drawn at random, none of them an interstitial, by over 0.01 eV. That was Ni in TiN, by 0.06, which can leave its site in several directions. A metal's expansion is an estimate, corrected by the finer mesh's stress and a guessed stiffness, and can differ by 0.05 Å from its relaxed structure's.", "segregation_energy_on_the_site_nearest_the_fault's_middle_eV": {"r2SCAN": -0.048, "PBEsol": -0.06, "RPBE": -0.038}, "agreement": "The methods agree on the sign. They span 0.022, or 45% of their mean size.", "sites": [{"height_ang": -1.23, "segregation_energy_eV": {"r2SCAN": -0.048, "PBEsol": -0.06, "RPBE": -0.038}, "r2SCAN": {"without_the_guest": {"neighbours_ang": "2 Au at 2.857, 6 Au at 2.916, 3 Au at 2.924, 1 Au at 3.462", "bader_charge_e": 0.0}, "neighbours_ang": "2 Au at 2.781, 1 Au at 2.830, 2 Au at 2.869, 4 Au at 2.878, 2 Au at 2.920, 1 Au at 3.530", "move_off_the_site_ang": 0.04, "bader_charge_e": 0.74, "segregation_on_the_coarser_mesh_eV": -0.058}}, {"height_ang": -3.62, "segregation_energy_eV": {"r2SCAN": -0.009, "PBEsol": -0.025, "RPBE": -0.008}, "r2SCAN": {"without_the_guest": {"neighbours_ang": "9 Au at 2.916, 3 Au at 2.924", "bader_charge_e": 0.0}, "neighbours_ang": "2 Au at 2.879, 5 Au at 2.887, 4 Au at 2.896, 1 Au at 2.900", "move_off_the_site_ang": 0.02, "bader_charge_e": 0.73, "segregation_on_the_coarser_mesh_eV": -0.018}}, {"height_ang": -6.0, "segregation_energy_eV": {"r2SCAN": 0.001}, "r2SCAN": {"without_the_guest": {"neighbours_ang": "12 Au at 2.916", "bader_charge_e": 0.0}, "neighbours_ang": "9 Au at 2.887, 3 Au at 2.891", "move_off_the_site_ang": 0.0, "bader_charge_e": 0.73, "segregation_on_the_coarser_mesh_eV": 0.0}}, {"height_ang": -8.38, "segregation_energy_eV": {"r2SCAN": 0.003}, "r2SCAN": {"without_the_guest": {"neighbours_ang": "12 Au at 2.916", "bader_charge_e": 0.0}, "neighbours_ang": "12 Au at 2.888", "move_off_the_site_ang": 0.0, "bader_charge_e": 0.73, "segregation_on_the_coarser_mesh_eV": 0.009}}, {"height_ang": -10.76, "role": "the reference", "stands_at_eV": 0.0, "r2SCAN": {"without_the_guest": {"neighbours_ang": "12 Au at 2.917", "bader_charge_e": 0.0}, "neighbours_ang": "12 Au at 2.888", "move_off_the_site_ang": 0.0, "bader_charge_e": 0.73}}], "change_in_the_fault's_energy_for_each_percent_of_those_sites_mJ_per_m2": {"about": "It's an estimate for dilute guests spread at random, with no segregation. One part sums the energies on the 6 atomic planes of Au nearest the fault, and is uncertain by about 0.7, from the reference alone. The other is from the fault's own stress, as each per cent changes the lattice by −0.028%, taken as alike along all axes.", "r2SCAN": -3.1, "its_parts": {"from_the_sites": -2.4, "from_the_lattice": -0.7}}, "relaxation_volume_at_the_reference_from_the_cell's_pressure_r2SCAN_ang3": -1.5, "clean_fault_r2SCAN": {"energy_mJ_per_m2": 76.1, "expansion_along_the_normal_ang": 0.09, "volume_for_each_site_ang3": 17.62}, "perfect_crystal_r2SCAN": {"space_group": "Fm-3m (225)", "unstrained_cell_to_which_the_indices_refer": {"a_ang": 4.124, "b_ang": 4.124, "c_ang": 4.124, "alpha": 90.0, "beta": 90.0, "gamma": 90.0}, "bulk_modulus_at_fixed_shape_and_sites_GPa": 154}, "structures_r2SCAN": {"about": "The atoms are those nearest the guest, in Å from it, with z along the fault's normal.", "cell_ang": [[8.749, -5.051, 0.0], [0.0, 10.103, 0.0], [0.802, 0.463, 21.524]], "at_a_height_of_-1.23_ang": ["Ga 0.000 0.000 0.000", "Au 0.794 -1.180 2.389", "Au -0.625 1.278 2.389", "Au -1.428 -0.824 -2.301", "Au -1.424 -2.490 0.056", "Au -2.869 0.012 0.056", "Au 1.462 -0.826 -2.335", "Au 0.015 1.679 -2.335", "Au 1.443 2.492 0.050", "Au 2.880 0.003 0.050", "Au 1.469 -2.524 0.008", "Au -1.451 2.534 0.008", "Au -2.136 -1.233 2.526", "Au 2.299 1.327 2.521", "Au 0.003 -3.374 -2.364", "Au -2.921 1.690 -2.364", "Au 2.936 1.695 -2.347", "Au -0.651 -3.744 2.492", "Au -3.568 1.308 2.492", "Au 3.734 -1.217 2.492", "Au 0.813 3.842 2.492", "Au -0.637 -0.368 4.848", "Au 2.257 -3.722 2.479", "Au -2.095 3.816 2.479", "Au 0.007 -1.674 -4.723", "Au -1.446 0.844 -4.723", "Au -4.359 -0.837 -2.344", "Au -2.904 -3.357 -2.344", "Au 1.469 0.848 -4.731", "Au -4.364 -2.520 0.050"], "at_the_reference": ["Ga 0.000 0.000 0.000", "Au 1.444 2.500 0.000", "Au 2.887 0.000 0.000", "Au -1.444 -2.500 0.000", "Au -2.887 0.000 0.000", "Au 1.444 -2.501 0.000", "Au -1.444 2.501 0.000", "Au 1.443 0.833 2.360", "Au -1.443 -0.833 -2.360", "Au 0.000 -1.667 2.359", "Au 1.444 -0.834 -2.359", "Au -1.444 0.834 2.359", "Au 0.000 1.667 -2.359", "Au 2.925 1.689 -2.389", "Au -2.925 -1.689 2.389", "Au 0.000 -3.378 -2.390", "Au 2.925 -1.689 2.390", "Au -2.925 1.689 -2.390", "Au 0.000 3.378 2.390", "Au 2.911 3.365 2.378", "Au -4.370 -0.838 -2.378", "Au 4.370 0.838 2.378", "Au -2.911 -3.365 -2.378", "Au 1.458 -4.204 2.378", "Au 2.911 -3.365 -2.378", "Au -2.911 3.365 2.378", "Au -1.458 4.204 -2.378", "Au 1.457 0.841 -4.758", "Au -1.457 -0.841 4.758", "Au 1.457 -0.841 4.758"]}, "run_times": ["r²SCAN relaxation of the perfect crystal, in the DFT code (1 atoms): 12 s on 8 vCPUs (AMD EPYC).", "r²SCAN single points of the perfect crystal, in the DFT code (9 atoms): 137 s on 8 vCPUs (AMD EPYC).", "r²SCAN relaxations and single points along a slip, in the DFT code, 2 runs (9 atoms): 99 to 1,285 s each on 16 vCPUs (AMD EPYC).", "a search of a guest's sites and forms on the learned potential PET-MAD (108 atoms): 48 s on 16 vCPUs (AMD EPYC).", "r²SCAN runs of the wide cell without a guest, in the DFT code, 2 runs (108 atoms): 118 to 742 s each on 16 vCPUs (AMD EPYC, Intel Xeon 6975P-C).", "r²SCAN relaxation and single point of a guest at one site, in the DFT code, 5 runs (108 atoms): 1,093 to 3,127 s each on 16 vCPUs (AMD EPYC, AMD EPYC 9755).", "PBEsol search for the perfect crystal's volume, in the DFT code (1 atoms): 5 s on 8 vCPUs (AMD EPYC).", "PBEsol single points on r²SCAN's structures, in the DFT code, 3 runs (108 atoms): 513 to 812 s each on 16 vCPUs (AMD EPYC, AMD EPYC 9755, Intel Xeon).", "RPBE search for the perfect crystal's volume, in the DFT code (1 atoms): 5 s on 8 vCPUs (AMD EPYC).", "RPBE single points on r²SCAN's structures, in the DFT code, 3 runs (108 atoms): 552 to 1,025 s each on 16 vCPUs (AMD EPYC, AMD EPYC 9755, Intel Xeon)."]}